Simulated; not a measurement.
{"material": "P-3m1 Ni₂In₃(0001) on Fm-3m AgCl(111)", "family": "metals on semiconductors and insulators", "design": {"substrate": "AgCl", "film": "Ni2In3", "fit": 1}, "method": "One abrupt interface between two stoichiometric slabs in vacuum, at 0 K, with the film strained to the substrate. Each crystal was relaxed beforehand in r²SCAN+rVV10 in VASP. The learned potential PET-MAD ranked its faces and endings, and with D3 chose the arrangement, and but for a ferromagnet set the film's thinning and inner displacements and each slab's far face, which DFT holds as they are. r²SCAN+rVV10 in our DFT code (PAW, 480 eV, dipole correction) relaxed up to 6 Å on each side of the interface, and the same atoms of each slab alone, for up to three pairs of endings. The values are those of the pair with the highest work of separation less what its two cuts cost in the potential. Band edges are those of the unstrained bulk crystals in HSE06, plus any spin–orbit shift from r²SCAN in VASP, lined up by the atoms' potentials in each slab's middle, and followed to the interface along any field there.", "check_against_measurements": {"summary": "The barriers were compared with published measurements on 249 pairs, whatever face was measured and with a pair's two barriers related by its measured gap, and were 0.45 eV off for electrons and 0.53 for holes (root mean square), with the largest misses on wide gaps. Their differences between two substrates under one metal beat predicting none, though for electrons only narrowly without the gaps of over 5 eV, but those between two metals on one substrate didn't: they were 0.44 eV off against 0.38, though 70% of those measured at 0.2 eV or more had the right sign. The works were compared with those of 62 pairs, mostly from liquid drops on ceramics or glass and then raised by 28% (the median by which the solid metals' calculated surface energies exceed their liquids' measured surface tensions), and were 0.76 J/m² too high on average, most of all on nitrides, SiC and diamond, and their differences were worse than predicting none (1.04 against 0.54 J/m²). The dipole is unchecked. Where two metals' barriers were calculated to differ by 0.65 eV or more, the measured difference was typically a third of that, so a ranking of metals is the calculation's, and may not hold in real contacts. The 25 electron barriers that were calculated at 0.6 eV or less, with 1.5 eV or more for holes, were 0.5 eV too low on average. About a fifth of the library was added after this comparison: most of its magnets, ordered alloys and semimetals, every crystal of over 24 atoms, and those with Pr, Nd or a noble gas. Eleven electron barriers with those metals, seven of them Cr's, were then 0.77 eV off, or 0.43 without Cr on BN, which was 2.2 eV too low. Three more were stopped unfinished.", "properties": {"electron barrier": {"bar": "missed, with an error in a change of substrate of 0.63 eV, against a bar of 0.40 and 1.31 for predicting no change", "least_change_taken_as_resolved": "0.65 eV"}, "hole barrier": {"bar": "missed, with an error in a change of substrate of 0.80 eV, against a bar of 0.40 and 1.71 for predicting no change", "least_change_taken_as_resolved": "0.8 eV"}}, "failed": {"a barrier's change between two metals on one substrate": "an error of 0.44 eV, against a bar of 0.40 and 0.38 for predicting no change", "work of separation": "an error in a change of 1.04 J/m², against a bar of 0.45 and 0.54 for predicting no change"}}, "known_limit": "Against measurements of liquid metals on crystals with a gap, this method's works of separation did worse than predicting no change. They are those of ideal, clean faces, and can be many times the measured ones, above all on diamond, SiC and nitrides. Our DFT code often warns that a k-mesh, which is shifted off Γ, lacks the crystal's symmetry. For 107 bulk crystals with that warning, the HSE06 gaps were within 0.1 eV of VASP's. Its effect on the slabs is untested.", "warnings": ["AgCl's bare levels, and so the dipole, are those of its partly filled plane, and may be far from a real surface's.", "Nothing tests whether the two crystals would react, or whether this interface could be grown. Other faces, endings or oxygen contents can give very different values."], "caution": "Some of these results are doubtful; see the notes after them.", "substrate": {"formula": "AgCl", "space_group": "Fm-3m", "lattice_lengths_A": [5.502, 5.502, 5.502], "face": "(111)", "cells_in_the_ending": 4, "outer_planes_before_relaxing": "Ag₂, Cl₄ at 1.6 Å", "hse06_gap_eV": 2.36, "spin_orbit_coupling_included": true, "bare_ionisation_energy_eV": 6.89, "bare_electron_affinity_eV": 4.53}, "film": {"formula": "Ni2In3", "space_group": "P-3m1", "lattice_lengths_A": [4.377, 4.377, 5.264], "face": "(0001)", "cells_in_the_ending": 1, "outer_planes_before_relaxing": "In, Ni at 1.1 Å, In at 1.9 Å, Ni at 2.6 Å", "bare_work_function_eV": 4.35}, "fit": "3 cells of Ni₂In₃(0001) on 4 of AgCl(111), with [01-10] along [10-1], in 52.4 Å² and 101 atoms; the film is strained by +2.6% and +2.6% in the plane and −1.0% along its normal", "values": {"electron_barrier_eV": 0.79, "hole_barrier_eV": 1.57, "work_of_separation_J_per_m2": 1.24, "shortest_distance_across_A": 2.55, "interface_dipole_eV": -0.96}, "standard_errors": {}, "definitions": {"electron_barrier_eV": "The substrate's conduction edge less the Fermi level.", "hole_barrier_eV": "The Fermi level less the substrate's valence edge.", "work_of_separation_J_per_m2": "The energy to part the interface into two relaxed slabs, with the film still strained.", "shortest_distance_across_A": "The shortest distance between an atom of the substrate and one of the film.", "interface_dipole_eV": "How far joining raises the film's levels against the substrate's, from where a common vacuum level puts them."}, "search": ["the learned potential PET-MAD, with D3's dispersion, relaxed 32 placings, and has a work of separation of 1.19 J/m² for this one", "AgCl(111) is made neutral by a partly filled outer plane, and ends, before relaxing and in 4 cells of its face, in Ag₂, Cl₄ at 1.6 Å", "Ni₂In₃ ends, before relaxing and in one cell of its face, in In, Ni at 1.1 Å, In at 1.9 Å, Ni at 2.6 Å"], "other_endings": [], "bonding": "shortest distance across 2.55 Å (Ni–Ag, the film's atom first); contacts within 1.17 times their covalent radii and 0.7 Å of both atoms' shortest: Ni–Ag 3.8 per nm² at 2.55 Å, In–Cl 1.9 per nm² at 2.76 Å, In–Ag 11.4 per nm² at 2.82–3.18 Å", "structure": {"cell_A": [[7.781, 0.0, 0.0], [-3.891, 6.739, 0.0], [0.0, 0.0, 50.4]], "symbols": "Ag Ag Cl Cl Cl Cl Ag Ag Ag Ag Cl Cl Cl Cl Ag Ag Ag Ag Cl Cl Cl Cl Ag Ag Ag Ag Cl Cl Cl Cl Ag Ag Ag Ag Cl Cl Cl Cl Ag Ag Ag Ag Cl Cl Cl Cl Ag Ag Ag Ag Cl Cl Cl Cl Ag Ag In Ni In Ni In In Ni In Ni In In Ni In Ni In In Ni In Ni In In Ni In Ni In In Ni In Ni In In Ni In Ni In In Ni In Ni In In Ni In Ni In", "substrate_atoms": 56, "positions_from_the_learned_potential_A": [[2.07, 5.66, 7.05], [4.02, 2.29, 7.04], [0.01, 4.46, 7.49], [1.95, 1.09, 7.49], [4.42, 4.77, 6.98], [6.37, 1.4, 6.98], [-3.88, 6.73, 9.0], [-1.93, 3.36, 9.0], [-0.0, 6.71, 8.94], [1.94, 3.34, 8.94], [1.96, 5.63, 10.58], [3.91, 2.26, 10.58], [-1.95, 5.61, 10.67], [-0.0, 2.24, 10.67], [1.95, 1.12, 12.22], [-0.0, 4.49, 12.22], [5.84, 1.12, 12.22], [3.89, 4.49, 12.22], [-0.0, 0.0, 13.81], [-1.95, 3.37, 13.81], [3.89, 0.0, 13.81], [1.95, 3.37, 13.81], [3.89, 2.25, 15.4], [1.95, 5.62, 15.4], [-0.0, 2.25, 15.4], [-1.95, 5.62, 15.4], [1.95, 1.12, 16.99], [-0.0, 4.49, 16.99], [5.84, 1.12, 16.99], [3.89, 4.49, 16.99], [-1.95, 3.37, 18.58], [7.78, 0.0, 18.58], [1.95, 3.37, 18.58], [3.89, 0.0, 18.58], [3.89, 2.25, 20.16], [1.95, 5.62, 20.16], [-0.0, 2.25, 20.16], [-1.95, 5.62, 20.16], [-0.0, 4.49, 21.75], [1.95, 1.12, 21.75], [3.89, 4.49, 21.75], [5.84, 1.12, 21.75], [5.79, 3.43, 23.37], [3.89, 6.72, 23.31], [1.98, 3.42, 23.33], [3.92, 0.01, 23.33], [2.2, 5.5, 25.09], [3.79, 2.15, 24.97], [-2.55, 5.25, 25.26], [0.04, 2.29, 24.75], [-0.08, 4.62, 26.34], [1.76, 0.88, 26.42], [3.56, 4.0, 26.99], [5.91, 1.13, 26.39], [3.95, 0.21, 27.94], [0.11, 2.51, 27.94], [0.21, 2.63, 43.42], [-1.09, 4.87, 42.33], [1.5, 4.87, 41.67], [0.2, 2.63, 40.82], [-1.1, 4.88, 39.77], [0.2, 2.63, 38.25], [-1.1, 4.88, 37.13], [1.5, 4.88, 36.4], [0.2, 2.63, 35.67], [-1.1, 4.88, 34.55], [0.2, 2.64, 33.05], [-1.08, 4.87, 31.98], [1.5, 4.88, 31.15], [0.22, 2.63, 30.51], [-1.15, 4.84, 29.39], [4.1, 4.88, 43.42], [6.7, 0.38, 42.33], [1.5, 0.38, 41.67], [4.09, 4.87, 40.82], [6.69, 0.38, 39.77], [4.09, 4.88, 38.25], [6.68, 0.38, 37.13], [1.5, 0.38, 36.4], [4.09, 4.88, 35.67], [6.68, 0.39, 34.55], [4.08, 4.87, 33.06], [6.68, 0.38, 31.98], [1.5, 0.37, 31.23], [4.11, 4.91, 30.52], [6.68, 0.35, 29.39], [4.1, 0.38, 43.42], [2.81, 2.63, 42.33], [5.39, 2.63, 41.67], [4.09, 0.38, 40.82], [2.79, 2.63, 39.77], [4.09, 0.39, 38.25], [2.79, 2.63, 37.13], [5.39, 2.63, 36.4], [4.09, 0.38, 35.67], [2.79, 2.63, 34.55], [4.1, 0.38, 33.05], [2.8, 2.65, 31.91], [5.39, 2.64, 31.18], [4.09, 0.4, 30.5], [2.77, 2.56, 29.3]], "relaxed_positions_A": [[2.07, 5.66, 7.05], [4.02, 2.29, 7.04], [0.01, 4.46, 7.49], [1.95, 1.09, 7.49], [4.42, 4.77, 6.98], [6.37, 1.4, 6.98], [-3.88, 6.73, 9.0], [-1.93, 3.36, 9.0], [-0.0, 6.71, 8.94], [1.94, 3.34, 8.94], [1.96, 5.63, 10.58], [3.91, 2.26, 10.58], [-1.95, 5.61, 10.67], [-0.0, 2.24, 10.67], [1.95, 1.12, 12.22], [0.0, 4.49, 12.22], [5.84, 1.12, 12.22], [3.89, 4.49, 12.22], [0.0, 0.0, 13.81], [-1.95, 3.37, 13.81], [3.89, 0.0, 13.81], [1.95, 3.37, 13.81], [3.89, 2.25, 15.4], [1.95, 5.62, 15.4], [0.0, 2.25, 15.4], [-1.95, 5.62, 15.4], [1.95, 1.12, 16.99], [0.0, 4.49, 16.99], [5.84, 1.12, 16.99], [3.89, 4.49, 16.99], [-1.95, 3.37, 18.58], [7.78, 0.0, 18.58], [1.95, 3.37, 18.58], [3.89, 0.0, 18.58], [3.89, 2.25, 20.16], [1.95, 5.62, 20.16], [0.0, 2.25, 20.16], [-1.95, 5.62, 20.16], [0.0, 4.49, 21.75], [1.95, 1.12, 21.75], [3.89, 4.49, 21.75], [5.84, 1.12, 21.75], [5.78, 3.4, 23.39], [3.89, 6.71, 23.32], [1.97, 3.39, 23.35], [3.92, 0.0, 23.32], [2.08, 5.51, 25.0], [3.82, 2.08, 24.97], [-2.6, 5.22, 25.26], [0.01, 2.28, 24.8], [-0.15, 4.63, 26.35], [1.73, 0.84, 26.37], [3.49, 3.9, 26.92], [5.96, 1.03, 26.43], [3.89, 0.26, 27.92], [0.19, 2.51, 27.92], [0.22, 2.65, 43.39], [-1.07, 4.9, 42.31], [1.52, 4.9, 41.64], [0.22, 2.65, 40.79], [-1.08, 4.9, 39.75], [0.21, 2.65, 38.23], [-1.08, 4.9, 37.11], [1.51, 4.9, 36.38], [0.21, 2.65, 35.65], [-1.08, 4.9, 34.53], [0.21, 2.67, 33.01], [-1.08, 4.9, 31.95], [1.51, 4.9, 31.13], [0.23, 2.66, 30.46], [-1.17, 4.87, 29.36], [4.12, 4.9, 43.39], [6.71, 0.4, 42.31], [1.52, 0.4, 41.64], [4.11, 4.89, 40.79], [6.7, 0.41, 39.75], [4.1, 4.9, 38.23], [6.7, 0.41, 37.11], [1.51, 0.41, 36.38], [4.1, 4.9, 35.65], [6.7, 0.41, 34.53], [4.1, 4.9, 33.02], [6.7, 0.41, 31.94], [1.52, 0.41, 31.21], [4.12, 4.94, 30.48], [6.73, 0.35, 29.35], [4.12, 0.41, 43.39], [2.82, 2.65, 42.31], [5.41, 2.65, 41.64], [4.11, 0.4, 40.79], [2.81, 2.65, 39.75], [4.1, 0.41, 38.23], [2.81, 2.65, 37.11], [5.4, 2.65, 36.38], [4.1, 0.41, 35.65], [2.81, 2.65, 34.53], [4.12, 0.41, 33.01], [2.82, 2.68, 31.9], [5.4, 2.66, 31.15], [4.12, 0.43, 30.46], [2.83, 2.67, 29.3]], "largest_force_eV_per_A": 0.023}, "notes_on_the_results": {"warnings": ["The interface has rearranged, moving an atom of Ag in AgCl by 2.0 Å. The work includes that, and another search could end elsewhere."]}, "run_times": ["structure search with the learned potential PET-MAD and D3 (101 atoms): 141 s on 16 vCPUs (AMD EPYC).", "r²SCAN+rVV10 potentials and edges of a bulk crystal in our DFT code (2 atoms): 7 s on 16 vCPUs (Intel Xeon).", "HSE06 band edges of a bulk crystal in our DFT code (2 atoms): 9 s on 16 vCPUs (Intel Xeon).", "r²SCAN+rVV10 relaxation of a slab in our DFT code, 3 runs (45 to 101 atoms): 68 to 667 s each on 16 vCPUs (AMD EPYC, Intel Xeon).", "r²SCAN+rVV10 single point of a slab in our DFT code (101 atoms): 476 s on 60 vCPUs (Intel Xeon).", "r²SCAN+rVV10 single point of a slab in our DFT code, 2 runs (45 to 56 atoms): 91 to 93 s each on 16 vCPUs (AMD EPYC)."]}